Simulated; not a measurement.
{"reaction": "Ta(CH3)3Cl2 + GeH4 → TaH(CH3)2Cl2 + GeH3CH3", "what": "Exchange of ligands in the gas: CH3 on Ta changes places with H on the Ge of GeH4.", "about": "One reaction of two uncharged molecules in the gas. The first is a precursor for atomic layer or chemical vapour deposition, a fragment of one or the product of its earlier exchanges, and the other a co-reactant, etchant, by-product or radical that it may meet. Such reactions run where doses overlap, and are only analogues of those on a surface. The reaction was listed by rule, so the same pair may react faster in another way, and its molecules may never have been made. Each is taken as a monomer, though some, such as BH3 and many of Al's, dimerise. Formulas show which atoms are joined, and no multiple bonds.", "method": {"program": "PySCF 2.15.1, in Gaussian basis sets with density fitting. Elements beyond Kr have scalar-relativistic core potentials, and lighter ones no relativity.", "search": "The learned potential OrbMol-v2 searched each molecule's shapes, conformers and spins. It sought the path from random guesses with the bonds half made, and by drawing the free molecules together, and followed each saddle down on both sides. Isomers of one complex are taken to interconvert freely.", "structures": "The lowest few forms of each molecule and the lowest path's saddles were relaxed in ωB97X-D3(BJ), in def2-TZVP with def2-SVP on C and H. So were that path's intermediates, and the reactants' complex and the deepest one where the potential binds them by over 34 kJ/mol, in one whole spin. That functional also gave the harmonic vibrations (by finite differences), the dipoles, the Mayer bond orders and the Hirshfeld charges, whose free atoms are spherical, spin-restricted Hartree–Fock ones.", "energies": "Single points on those structures in def2-TZVPD, with no counterpoise correction. ωB97M-V is the main method, and each molecule has the spin that is lowest in it. Open shells are unrestricted, and so is a singlet saddle, pair's complex or molecule with a partly filled d shell, where ωB97X-D3(BJ) finds that lower. Those states were tested for stability only in that functional, from which the others start. The d⁰ molecules of Cr, Ru and Os were tested too, unless a doubt says otherwise, but are taken as open shells only where all four functionals prefer that by 8 kJ/mol or more, since exact exchange favours it. Other singlet molecules are restricted and untested. r²SCAN has no exact exchange, and usually puts barriers too low. Spin–orbit coupling is left out, but for the levels of free O, OH and halogen atoms, which are from separate first-order PBE0 runs in our DFT code.", "CCSD(T)": "On restricted Hartree–Fock orbitals with a frozen core, in def2-TZVPP, plus MP2's change on going to def2-QZVPP. It isn't extrapolated to a complete basis. Transition metals' outer s and p shells, and the d shells of Ga to Br and In to I, are correlated in these valence bases with no counterpoise correction, which overbinds their saddles and complexes (by up to 26 kJ/mol, or 39%, in a few tests in MP2).", "thermal_terms": "Ideal gases at 1 bar, of rigid rotors with unscaled harmonic vibrations, each in one conformer. The entropy of modes under about 100 cm⁻¹ is damped by Grimme's formula. All the methods share these terms.", "rates": "Transition-state theory from the free reactants over each saddle, with Eckart's tunnelling. That is in series with their meeting, as hard spheres 5 Å across, and with the products' parting, by detailed balance with such a meeting (or for a single product, with its falling apart at kT/h). They're forward rates, in the limit of high pressure, with any complex in a steady state. An error of 10 kJ/mol changes one eightfold at 300 °C. The shared entropies' error can be tenfold too, and isn't in the spread."}, "known_errors": ["Against measurements on small molecules, ωB97M-V missed three of our five marks. Its reaction enthalpies are off by 7 kJ/mol on average (8%) in 27 cases with no transition metal, which passed, and by 20 (24%) in 14 with one, which missed. Its 16 rates of abstraction are off threefold on average, which passed. Its 12 other rates are off twentyfold, and their changes between like cases by 106%, which missed. The worst are its only two of transition metals: Ti(NMe2)4 with NH3 is ten million times too slow, for no known reason, and Fe(CO)4 with H2, which changes spin, 20,000 times too fast. Its 20 activation energies are off by 7 kJ/mol (42%), which missed. In that order CCSD(T), which lacks that Ti case, is off by 6%, 16%, elevenfold, eightfold and 21%. Four more cases have no calculated rate. Nearly all the rates are of silanes and germanes, and none is of Mo, W, Ru, Rh or Ir, nor of an exchange between centres, a silylation, an addition to an oxo or a transfer of O.", "In 47 random cases with a rate, most of them small, a separate search from other random starts gave one over ten times higher in 1 (2%), by 300,000 times, and over ten times lower in 2.", "DFT refines only the potential's lowest saddle for a stage, unless that fails. "], "molecules": {"Ta(CH3)3Cl2": {"spin": "singlet", "reacting_bonds": ["Ta–C 2.14 Å, order 1.10"], "charges_e": ["Ta +0.68"], "dipole_D": 0.05, "symmetry_number": 6}, "GeH4": {"spin": "singlet", "reacting_bonds": ["Ge–H 1.53 Å, order 0.96"], "charges_e": ["Ge +0.24"], "dipole_D": 0.0, "symmetry_number": 12}, "TaH(CH3)2Cl2": {"spin": "singlet", "reacting_bonds": ["Ta–H 1.75 Å, order 0.98"], "charges_e": ["Ta +0.63"], "dipole_D": 1.78, "symmetry_number": 2}, "GeH3CH3": {"spin": "singlet", "reacting_bonds": ["Ge–C 1.95 Å, order 1.06"], "charges_e": ["Ge +0.28"], "dipole_D": 0.73, "symmetry_number": 3}}, "reaction_enthalpy_at_298_K_kJ_mol": {"ωB97M-V": 9.7, "PW6B95-D3(BJ)": 10.0, "PBE0-D3(BJ)": 9.0, "r²SCAN-D4": 11.9, "CCSD(T)": 10.2, "range": "2.9 kJ/mol, 29% of their mean size", "signs": "agree"}, "of_which_zero_point_kJ_mol": 4.7, "reaction_entropy_at_298_K_J_mol_K": 21.0, "ωB97M-V_reaction_free_energy_at_1_bar_kJ_mol": {"100 °C": 1.5, "200 °C": -1.1, "300 °C": -3.7, "400 °C": -6.4}, "paths": [{"whole_spin": "singlet", "tries": 128, "path": "The lowest found. A lower one may exist.", "stages": [{"saddle_between": "the reactants' complex and the products' complex, by descents on the potential, whose saddle is like this one", "imaginary_mode_cm-1": "324i", "enthalpy_over_the_free_reactants_at_298_K_kJ_mol": {"ωB97M-V": 143.7, "PW6B95-D3(BJ)": 133.7, "PBE0-D3(BJ)": 133.4, "r²SCAN-D4": 142.7, "CCSD(T)": 133.6, "range": "10.3 kJ/mol, 7% of their mean size", "signs": "agree"}, "of_which_zero_point_kJ_mol": 18.3, "entropy_at_298_K_J_mol_K": -177.8, "parting": ["Ta–C 2.36 Å, order 0.63", "Ge–H 1.76 Å, order 0.36"], "forming": ["Ta–H 1.83 Å, order 0.51", "Ge–C 2.28 Å, order 0.50"], "other_bonds_between_the_two": ["Ta–Ge 2.80 Å, order 0.40"], "charge_on_the_first_reactants_atoms_e": -0.11, "structure_Å": "Ta 0.00 0.00 0.00; C 0.49 -1.56 1.70; H -0.51 -1.85 1.30; H 1.08 -2.48 1.61; H 0.34 -1.29 2.75; C -1.76 -0.20 -1.22; H -2.41 -0.99 -0.79; H -2.30 0.76 -1.14; H -1.58 -0.43 -2.28; C 0.40 -1.86 -1.11; H -0.48 -2.52 -1.18; H 1.25 -2.46 -0.78; H 0.61 -1.51 -2.14; Cl -1.32 0.84 1.75; Cl 0.69 1.89 -1.12; Ge 2.38 -0.30 1.44; H 1.79 -0.30 -0.22; H 1.84 1.14 1.64; H 2.65 -0.93 2.82; H 3.75 -0.37 0.73"}], "lowest_complexes_found": [{"what": "the reactants' complex", "enthalpy_over_the_free_reactants_at_298_K_kJ_mol": {"ωB97M-V": -6.3, "PW6B95-D3(BJ)": -8.9, "PBE0-D3(BJ)": -5.5, "r²SCAN-D4": -2.9, "range": "6.0 kJ/mol, of values near zero", "signs": "agree"}, "entropy_at_298_K_J_mol_K": -112.7, "parting": ["Ta–C 2.14 Å, order 1.11", "Ge–H 1.54 Å, order 0.93"], "forming": ["Ta–H 3.26 Å, order 0.04", "Ge–C 3.97 Å, order 0.00"], "charge_on_the_first_reactants_atoms_e": 0.0}]}], "rates": {"°C": [100, 200, 300, 400], "log10_rate_constant_cm3_per_molecule_and_s": {"ωB97M-V": [-35.7, -31.2, -28.2, -26.1], "PW6B95-D3(BJ)": [-34.3, -30.1, -27.3, -25.3], "PBE0-D3(BJ)": [-34.3, -30.1, -27.3, -25.3], "r²SCAN-D4": [-35.6, -31.1, -28.2, -26.0], "CCSD(T)": [-34.3, -30.1, -27.3, -25.3], "range": [1.4, 1.1, 0.9, 0.8]}, "ωB97M-V_log10_chance_per_collision": [-26.2, -21.7, -18.8, -16.7], "ωB97M-V_limited_at_300_°C_by": "a saddle", "ωB97M-V_tunnelling_factor_at_the_highest_saddle": [1.1, 1.0, 1.0, 1.0]}, "run_times": ["search over shapes, conformers and spins, with the learned potential OrbMol-v2, 4 runs (5 to 15 atoms): 10 to 43 s each on 4 vCPUs (AMD EPYC, Intel Xeon).", "ωB97X-D3(BJ) relaxations and vibrations, and single points in four functionals, in PySCF, 2 runs (12 to 15 atoms): 304 to 556 s each on 8 vCPUs (AMD EPYC).", "ωB97X-D3(BJ) relaxations and vibrations, and single points in four functionals, in PySCF, 2 runs (5 to 8 atoms): 24 to 82 s each on 4 vCPUs (AMD EPYC, Intel Xeon).", "search for a reaction's path, with the learned potential OrbMol-v2, 2 runs (20 atoms): 287 to 395 s each on 16 vCPUs (Intel Xeon).", "ωB97X-D3(BJ) saddle search and vibrations, and single points in four functionals, in PySCF (20 atoms): 2,357 s on 8 vCPUs (AMD EPYC).", "ωB97X-D3(BJ) relaxation of a complex, its vibrations, and single points in four functionals, in PySCF (20 atoms): 2,955 s on 8 vCPUs (Intel Xeon).", "CCSD(T) in a triple-zeta basis, and MP2 in that and a quadruple-zeta one, in PySCF (20 atoms): 13,274 s on 32 vCPUs (AMD EPYC).", "CCSD(T) in a triple-zeta basis, and MP2 in that and a quadruple-zeta one, in PySCF, 2 runs (12 to 15 atoms): 1,436 to 2,307 s each on 16 vCPUs (AMD EPYC).", "CCSD(T) in a triple-zeta basis, and MP2 in that and a quadruple-zeta one, in PySCF, 2 runs (5 to 8 atoms): 44 to 70 s each on 4 vCPUs (AMD EPYC, Intel Xeon)."]}